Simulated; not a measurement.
{"property": "local vibrational modes of a defect", "host": "wurtzite GaN", "formula": "GaN", "defect": "B on a site of Ga paired with S on a site of N", "symbol": "B_Ga–S_N", "charge": "+1", "space_group_of_the_host": "P6_3mc", "series": ["Local modes of B on a site of Ga paired with another defect, in wurtzite GaN", "Local modes of B_Ga–S_N in wurtzite GaN, by charge", "Local modes of B_Ga–S_N(+1) across hosts"], "method": "Every value is calculated by DFT, and not measured, in the plane-wave PAW program VASP 6.6.1, and is in the meta-GGA r²SCAN unless it's under another method's name. The cell has 72 sites, on the lattice of r²SCAN in our DFT code, with one mean-value k-point, a cutoff of 500 eV and the PAW files B_GW, Ga_d_GW, N_GW_new and S_GW. Its charge has a uniform background, and its forces no correction for that. Each run began with a rough one in PBEsol, from neutral atoms, whose mismatch in charge can set off a BRMIX warning there. The form and spin that it starts from were the lowest at this charge in HSE06, in a search of many sites, shapes and spins in our DFT code, on an earlier build, in which this charge is stable for some Fermi levels. That leaves out states whose carrier spreads into the host's bands. Such a search misses a lower form in about 4% of cases. r²SCAN relaxed that start, and moved the light atom (B#1) by ±0.02 Å along three axes. The other force constants began as the perfect supercell's in r²SCAN, with guessed springs for new bonds. Those that a local mode needs were then calculated, by further moves along it, until at least 95% of it lay along calculated moves. That analysis is by our own code. To compare methods, the screened hybrid HSE06 and the GGAs PBEsol and RPBE were each set to relax the defect in that cell, and to move it there along the highest of those modes, up to three (only the highest of a degenerate set), allowing for a small change in their shape. All keep that one lattice. Each method's own would change its values. There is no dispersion term, spin–orbit coupling, temperature or zero-point expansion of the lattice.", "lab_check": "For modes of heavier atoms, r²SCAN passed a check against 45 measured lines in semiconductors, with none in an oxide. It found no mode for one. Its harmonic values of the rest were 2.0% off on average and 9% at worst, and its changes between defects in one host were 8% off, with the right sign in 269 of the 270 that were over 3%. HSE06 was about 2% off, and PBEsol and RPBE 3 to 4% too low. Over both H and heavier atoms, 45 isotope shifts were 4.6% off. Most of the measured lines were read in abstracts, reviews and tables, and no mode in a gap of the host's bands was among them.", "known_error": "In 95 defects in oxides, nitrides and other crystals with wide gaps, a cell of about twice this size changed local modes by 0.5% on average and 2.6% at most, but for one that relaxed otherwise. A 2×2×2 k-mesh changed those of about 120 defects by 0.2% on average and 3% at most. Harder PAW files at 950 eV changed 115 defects' modes by 0.5% on average and 7% at most. Moving every atom changed three defects' by at most 0.2%. A mode near a band's edge can count as local in one cell and not in another, and one can be missed if it's weakly localised, above all in a gap, or if it lies mostly on a displaced neighbour. Under 1,000 cm⁻¹ HSE06's values, which come from its forces, are now and then rough. ", "definitions": "A local mode here lies outside the perfect crystal's phonon bands (over 1% above their top, or in a gap and 2.5% clear of them), and has at least 30% of its kinetic energy on the light atoms and their neighbours. The defect's other atoms may have modes of their own, which are given apart, and only where they were calculated and lie over 2% above the bands. The point group is that of the atoms within about 3 Å of the defect, to 0.05 Å. Modes that it makes degenerate are given as one, at their mean, since the cell's shape and its k-points can split them, and can lower the point group too. Wavenumbers are harmonic unless they're called anharmonic, and are for each element's commonest isotope. Whether a mode shows in infrared absorption or Raman scattering isn't calculated. A light atom's force constants and own wavenumbers are with every other atom held, along its three principal axes, and aren't lines of a spectrum. Its quartiles are those of the wavenumbers among which its kinetic energy along that axis is shared once all atoms move. Inside the host's bands these are rough, since they rest mostly on the perfect crystal's force constants, and are no sharp lines. A small v is a vacancy.", "structure_in_r²SCAN": {"shape": "One B lies 0.33 Å from a 4-fold site of Ga, with 3 N at 1.59 to 1.60 Å and 1 S at 2.09 Å. One S lies on a 4-fold site of N, with 1 B at 2.09 Å, 3 Ga at 2.27 Å and 3 N at 2.85 to 2.88 Å. Those two atoms are 2.09 Å apart.", "point_group": "Cs", "atoms_Å": {"B#1": "0.000 0.000 0.000", "N#2": "-1.348 -0.550 -0.629", "N#3": "1.349 -0.556 -0.629", "N#4": "0.002 0.227 1.587", "S#5": "0.001 1.963 -0.710", "Ga#6": "-0.005 2.155 -2.974", "Ga#7": "1.789 3.184 -0.032", "Ga#8": "-1.790 3.173 -0.030"}, "largest_force_left_eV/Å": 0.009}, "electrons_in_r²SCAN": {"net_spin_μB": 0, "least_gap_within_one_spin_at_the_k_point_eV": 3.58, "energies_of_other_net_spins_above_it_unrelaxed_eV": {"2 μB": 3.54}}, "top_of_the_host's_phonon_bands_in_r²SCAN": "742 cm⁻¹, from the force constants of a perfect cell of 156 sites. Those lack the long-range field of the longest longitudinal optical waves, which may lie higher, or in a gap. Without that field a gap among the optical bands can also close, and a mode in it then isn't listed.", "local_modes": [{"r²SCAN_wavenumber_cm⁻¹": 816, "degeneracy": 1, "lies": "10% above the host's phonon bands", "shares_of_its_kinetic_energy": {"B#1": 0.57, "N#2": 0.11, "N#3": 0.09, "N#4": 0.07}, "moves_for_a_longest_of_1": {"B#1": "1.00 0.03 0.06", "N#2": "-0.36 -0.11 -0.04", "N#3": "-0.35 0.07 0.00", "N#4": "-0.32 0.00 -0.01"}, "changes_of_bonds_with_those_moves": {"B#1–N#2": 1.24, "B#1–N#3": -1.14}, "direction_of_B#1's_move": "87° from the c axis", "isotopes_in_r²SCAN": [{"change": "¹⁰B in place of ¹¹B at B#1", "wavenumber_cm⁻¹": 839, "shift_cm⁻¹": 23.8}], "by_method_cm⁻¹": {"r²SCAN": 816, "HSE06": 836, "PBEsol": 813, "RPBE": 827}, "methods'_range_as_%_of_their_mean": 2.8}, {"r²SCAN_wavenumber_cm⁻¹": 795, "degeneracy": 1, "lies": "7% above the host's phonon bands", "shares_of_its_kinetic_energy": {"B#1": 0.53, "N#3": 0.11, "N#2": 0.1, "N#4": 0.06}, "moves_for_a_longest_of_1": {"B#1": "0.07 -0.37 -0.93", "N#2": "0.06 0.17 0.33", "N#3": "-0.11 0.19 0.34", "N#4": "-0.02 0.03 0.30"}, "changes_of_bonds_with_those_moves": {"B#1–N#2": -0.68, "B#1–N#3": -0.84, "B#1–N#4": 1.27}, "direction_of_B#1's_move": "22° from the c axis", "isotopes_in_r²SCAN": [{"change": "¹⁰B in place of ¹¹B at B#1", "wavenumber_cm⁻¹": 817, "shift_cm⁻¹": 21.6}], "by_method_cm⁻¹": {"r²SCAN": 795, "HSE06": 815, "PBEsol": 792, "RPBE": 807}, "methods'_range_as_%_of_their_mean": 2.9}, {"r²SCAN_wavenumber_cm⁻¹": 754, "degeneracy": 1, "lies": "2% above the host's phonon bands, but so near them that the longest longitudinal optical waves, which the cell lacks, may reach it", "shares_of_its_kinetic_energy": {"B#1": 0.26, "N#2": 0.12, "N#3": 0.12, "N#4": 0.1}, "moves_for_a_longest_of_1": {"B#1": "0.02 -0.93 0.37", "N#2": "-0.14 0.51 -0.28", "N#3": "0.13 0.51 -0.28", "N#4": "-0.01 0.56 -0.05"}, "changes_of_bonds_with_those_moves": {"B#1–N#2": -0.11, "B#1–N#3": -0.15, "B#1–N#4": -0.21, "B#1–S#5": 0.95}, "direction_of_B#1's_move": "68° from the c axis", "isotopes_in_r²SCAN": [{"change": "¹⁰B in place of ¹¹B at B#1", "wavenumber_cm⁻¹": 764, "shift_cm⁻¹": 10.7}], "by_method_cm⁻¹": {"r²SCAN": 754, "HSE06": 764, "PBEsol": 733, "RPBE": 740}, "methods'_range_as_%_of_their_mean": 4.2}, {"r²SCAN_wavenumber_cm⁻¹": 458, "degeneracy": 1, "lies": "in the gap between the host's phonon bands, from 342 to 538 cm⁻¹", "motion": "It mainly stretches S#5–B#1.", "shares_of_its_kinetic_energy": {"B#1": 0.43, "N#4": 0.13, "N#3": 0.13, "N#2": 0.11, "S#5": 0.03}, "moves_for_a_longest_of_1": {"B#1": "-0.03 -0.80 0.60", "N#2": "0.04 -0.23 0.38", "N#3": "-0.10 -0.28 0.38", "N#4": "-0.01 -0.41 0.25", "S#5": "0.01 0.01 -0.15"}, "changes_of_bonds_with_those_moves": {"B#1–N#2": -0.16, "B#1–N#3": -0.16, "B#1–N#4": -0.29, "B#1–S#5": 1.02}, "direction_of_B#1's_move": "53° from the c axis", "isotopes_in_r²SCAN": [{"change": "¹⁰B in place of ¹¹B at B#1", "wavenumber_cm⁻¹": 467, "shift_cm⁻¹": 9.0}]}, {"r²SCAN_wavenumber_cm⁻¹": 451, "degeneracy": 1, "lies": "in the gap between the host's phonon bands, from 342 to 538 cm⁻¹", "shares_of_its_kinetic_energy": {"N#2": 0.28, "N#3": 0.26, "B#1": 0.2, "N#4": 0.07, "S#5": 0.04}, "moves_for_a_longest_of_1": {"B#1": "-0.96 -0.01 -0.08", "N#2": "-0.98 0.18 -0.03", "N#3": "-0.95 -0.18 -0.09", "N#4": "-0.49 -0.03 -0.07", "S#5": "0.26 0.00 0.02"}, "direction_of_B#1's_move": "86° from the c axis", "isotopes_in_r²SCAN": [{"change": "¹⁰B in place of ¹¹B at B#1", "wavenumber_cm⁻¹": 455, "shift_cm⁻¹": 4.0}]}, {"r²SCAN_wavenumber_cm⁻¹": 435, "degeneracy": 1, "lies": "in the gap between the host's phonon bands, from 342 to 538 cm⁻¹", "shares_of_its_kinetic_energy": {"N#4": 0.3, "B#1": 0.21, "N#2": 0.13, "N#3": 0.12, "S#5": 0.09}, "moves_for_a_longest_of_1": {"B#1": "0.06 -0.76 -0.56", "N#2": "0.06 -0.30 -0.58", "N#3": "0.06 -0.28 -0.57", "N#4": "0.02 -0.79 -0.61", "S#5": "-0.02 0.13 0.33", "Ga#6": "0.00 -0.01 -0.09"}, "changes_of_bonds_with_those_moves": {"B#1–N#2": -0.16, "B#1–N#3": -0.16, "B#1–S#5": 0.53}, "direction_of_B#1's_move": "53° from the c axis", "isotopes_in_r²SCAN": [{"change": "¹⁰B in place of ¹¹B at B#1", "wavenumber_cm⁻¹": 439, "shift_cm⁻¹": 4.1}, {"change": "¹⁵N in place of ¹⁴N at N#4", "wavenumber_cm⁻¹": 430, "shift_cm⁻¹": -4.8}]}, {"r²SCAN_wavenumber_cm⁻¹": 396, "degeneracy": 1, "lies": "in the gap between the host's phonon bands, from 342 to 538 cm⁻¹", "motion": "It's mostly a motion of other atoms, with under a tenth of its kinetic energy on B#1.", "shares_of_its_kinetic_energy": {"S#5": 0.66, "Ga#6": 0.1, "N#4": 0.04, "Ga#8": 0.04, "B#1": 0.03, "N#3": 0.02}, "moves_for_a_longest_of_1": {"B#1": "0.03 -0.09 -0.34", "N#2": "-0.03 -0.12 -0.21", "N#3": "0.08 -0.14 -0.20", "N#4": "0.00 0.02 -0.36", "S#5": "0.10 -0.31 -0.95", "Ga#6": "0.00 -0.03 0.26", "Ga#7": "0.07 0.06 0.06", "Ga#8": "-0.11 0.09 0.07"}, "isotopes_in_r²SCAN": [{"change": "¹⁰B in place of ¹¹B at B#1", "wavenumber_cm⁻¹": 397, "shift_cm⁻¹": 0.5}, {"change": "³⁴S in place of ³²S at S#5", "wavenumber_cm⁻¹": 388, "shift_cm⁻¹": -8.0}]}, {"r²SCAN_wavenumber_cm⁻¹": 389, "degeneracy": 1, "lies": "in the gap between the host's phonon bands, from 342 to 538 cm⁻¹", "motion": "It's mostly a motion of other atoms, with under a tenth of its kinetic energy on B#1.", "shares_of_its_kinetic_energy": {"S#5": 0.72, "Ga#7": 0.1, "Ga#8": 0.08}, "moves_for_a_longest_of_1": {"B#1": "0.21 0.00 0.03", "N#2": "0.18 0.14 0.00", "N#3": "0.17 -0.12 0.02", "N#4": "0.06 -0.01 0.03", "S#5": "1.00 0.02 0.09", "Ga#7": "-0.21 -0.12 -0.07", "Ga#8": "-0.19 0.11 0.06"}, "isotopes_in_r²SCAN": [{"change": "³⁴S in place of ³²S at S#5", "wavenumber_cm⁻¹": 381, "shift_cm⁻¹": -8.4}]}], "light_atoms_in_r²SCAN": [{"atom": "B#1", "neighbours_Å": {"N#2": 1.586, "N#3": 1.589, "N#4": 1.603, "S#5": 2.087}, "principal_axes": [{"axis": "-1.00 -0.02 -0.03", "force_constant_eV/Å²": 20.0, "own_wavenumber_cm⁻¹": 703, "quartiles_cm⁻¹": [450, 820, 820]}, {"axis": "-0.04 0.37 0.93", "force_constant_eV/Å²": 18.7, "own_wavenumber_cm⁻¹": 680, "quartiles_cm⁻¹": [460, 800, 800]}, {"axis": "0.00 -0.93 0.37", "force_constant_eV/Å²": 13.5, "own_wavenumber_cm⁻¹": 577, "quartiles_cm⁻¹": [460, 460, 750]}]}], "bonds_by_method_Å": {"mean from B#1 to N#2, N#3 and N#4": {"r²SCAN": 1.593, "HSE06": 1.594, "PBEsol": 1.596, "RPBE": 1.59}}, "host_crystal": {"primitive_cell_Å": ["3.1839 0.0000 0.0000", "-1.5920 2.7574 0.0000", "0.0000 0.0000 5.1846"], "supercell_matrices": {"72 sites": [[-2, 1, 1], [2, -1, 1], [3, 3, 1]]}}, "run_times": ["r²SCAN relaxation, force constants and local modes, in VASP, in the small cell (72 atoms): 5,721 s on 16 vCPUs (AMD EPYC).", "HSE06 relaxation and displacements, in VASP, in the small cell (72 atoms): 2,481 s on 32 vCPUs (AMD EPYC).", "PBEsol relaxation and displacements, in VASP, in the small cell (72 atoms): 473 s on 16 vCPUs (Intel Xeon).", "RPBE relaxation and displacements, in VASP, in the small cell (72 atoms): 347 s on 16 vCPUs (AMD EPYC).", "r²SCAN single point at another spin, in VASP, in the small cell (72 atoms): 197 s on 16 vCPUs (AMD EPYC)."]}